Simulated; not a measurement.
{"series": "Adsorption of the compounds MH4 on Si(100)-(2×1), with one H on each dimer atom, beyond DFT", "what_changes": "the central atom M", "about": "These values are gathered from the members' own records, and the series may have further members that aren't given here. A pair of members is compared in the methods that have both. The methods disagree on it if two put it in opposite orders, each by more than any stated margin, and it's otherwise too close to tell if one is within that margin. Signs are counted likewise. A percentage is null where the mean size is within the margin. Agreement between methods doesn't show that they're right.", "quantities": [{"quantity": "adsorption energy, in eV", "methods_and_checks": ["Plane-wave PAW DFT, with one adsorbate in a periodic slab's cell. A learned potential proposed the poses, r²SCAN+rVV10 relaxed the best, and the other functionals took its lowest structure, which they relaxed again on metals and left as it was elsewhere, so another form may be lower in them. Each value is for the lowest structure found in which the adsorbate stays whole, counted from the clean slab and the free adsorbate, and is negative for binding. A member that reacted in every start, or in effect in its lowest structure, is missing. Reactions weren't searched for and no barrier was calculated, so a member with no remark on a lower product may be only metastable too. Members can also differ in their cell, as each one's coverage shows, and unlike surfaces in their slab's thickness and in how fully they're ended. The methods beyond DFT are single points on r²SCAN+rVV10's structures. The RPA takes the whole slab and PBEsol's orbitals, and rSE adds renormalised single excitations. A CCSD(T)-corrected value is RPA+rSE's on the slab, or failing that r²SCAN+rVV10's, plus CCSD(T)'s difference from it on a capped cluster."], "members": [{"member": "CH4", "note": "0.8 per nm²; no bond to the surface; in r²SCAN+rVV10 its class is unchecked against measurements; in CCSD(T) its class is unchecked against measurements", "CCSD(T)-corrected": -0.12, "RPA+rSE": -0.12, "RPA": -0.09, "r²SCAN+rVV10": -0.12, "rev-vdW-DF2": -0.12, "RPBE-D3": -0.13, "HSE06-D3": -0.16, "ωB97M-V": -0.16}, {"member": "SiH4", "note": "0.8 per nm²; no bond to the surface; in r²SCAN+rVV10 its class is unchecked against measurements; in CCSD(T) its class is unchecked against measurements", "CCSD(T)-corrected": -0.21, "RPA+rSE": -0.21, "RPA": -0.15, "r²SCAN+rVV10": -0.19, "rev-vdW-DF2": -0.2, "RPBE-D3": -0.18, "HSE06-D3": -0.3, "ωB97M-V": -0.27}], "agreement": {"margin": 0.05, "all methods": {"on_each_member's_sign": {"agree": 2, "disagree": 0}, "on_each_pair's_order": {"agree": 0, "disagree": 0, "too_close_to_tell": 1}}, "RPA+rSE against CCSD(T)-corrected": {"on_each_member's_sign": {"agree": 2, "disagree": 0}, "on_each_pair's_order": {"agree": 1, "disagree": 0}, "mean_difference": 0.0, "mean_absolute_difference_as_percent_of_the_mean_size": 0.0, "mean_absolute_difference_in_changes_between_members_as_percent_of_their_mean_size": 0.0}, "RPA against CCSD(T)-corrected": {"on_each_member's_sign": {"agree": 2, "disagree": 0}, "on_each_pair's_order": {"agree": 1, "disagree": 0}, "mean_difference": 0.045, "mean_absolute_difference_as_percent_of_the_mean_size": 27.3, "mean_absolute_difference_in_changes_between_members_as_percent_of_their_mean_size": 33.3}, "r²SCAN+rVV10 against CCSD(T)-corrected": {"on_each_member's_sign": {"agree": 2, "disagree": 0}, "on_each_pair's_order": {"agree": 1, "disagree": 0}, "mean_difference": 0.01, "mean_absolute_difference_as_percent_of_the_mean_size": 6.1, "mean_absolute_difference_in_changes_between_members_as_percent_of_their_mean_size": 22.2}, "rev-vdW-DF2 against CCSD(T)-corrected": {"on_each_member's_sign": {"agree": 2, "disagree": 0}, "on_each_pair's_order": {"agree": 1, "disagree": 0}, "mean_difference": 0.005, "mean_absolute_difference_as_percent_of_the_mean_size": 3.0, "mean_absolute_difference_in_changes_between_members_as_percent_of_their_mean_size": 11.1}, "RPBE-D3 against CCSD(T)-corrected": {"on_each_member's_sign": {"agree": 2, "disagree": 0}, "on_each_pair's_order": {"agree": 0, "disagree": 0, "too_close_to_tell": 1}, "mean_difference": 0.01, "mean_absolute_difference_as_percent_of_the_mean_size": 12.1, "mean_absolute_difference_in_changes_between_members_as_percent_of_their_mean_size": 44.4}, "HSE06-D3 against CCSD(T)-corrected": {"on_each_member's_sign": {"agree": 2, "disagree": 0}, "on_each_pair's_order": {"agree": 1, "disagree": 0}, "mean_difference": -0.065, "mean_absolute_difference_as_percent_of_the_mean_size": 39.4, "mean_absolute_difference_in_changes_between_members_as_percent_of_their_mean_size": 55.6}, "ωB97M-V against CCSD(T)-corrected": {"on_each_member's_sign": {"agree": 2, "disagree": 0}, "on_each_pair's_order": {"agree": 1, "disagree": 0}, "mean_difference": -0.05, "mean_absolute_difference_as_percent_of_the_mean_size": 30.3, "mean_absolute_difference_in_changes_between_members_as_percent_of_their_mean_size": 22.2}}}]}